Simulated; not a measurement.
{"title": "Ordered monolayers of R–SH (R = octyl) on bare RuO₂(110)", "method": "Plane-wave PAW DFT in VASP 6.6.1, at 0 K with no vibrations. rev-vdW-DF2 relaxed the structures, and r²SCAN+rVV10, optB88-vdW and BEEF-vdW are single points on those. The three vdW-DFs use VASP's recommended PAW datasets at 500 eV, and r²SCAN+rVV10 harder ones at 600 eV. The single points have real-space projectors, a dipole correction and on a metal a finer mesh of k-points than the relaxations. Smearing is Gaussian, of 0.15 eV on a metal and otherwise 0.03, and energies are extrapolated to none. At each density, rigid molecules with extended chains were packed from random starts, the learned potential PET-MAD-S with D3 relaxed and varied the best of those, and DFT relaxed the lowest few. The free molecule is the lowest of up to four conformers, with its chain extended. A second search on the potential began from the lowest arrangements of the heads and their protons that it had found with ethyl tails.", "known_errors": "This kind of calculation missed our marks against measured monolayers, each of which was compared at its measured density, or else at the one with the lowest energy per molecule. For 33 layers the change of work function was off by 0.5 to 0.6 eV (69 to 87%, by the functional), mostly too negative, which is about as poor as guessing one value. Only 8 of those were measured from a clean face, and there rev-vdW-DF2 was off by 0.4 eV (56%). The tilts of 22 were off by 23° (109%), mostly too large. The thicknesses of 13 were off by 18%, and the densities of 18 by 19%, both mostly too small. The energies are unchecked. A second, harder search of 55 random layers found a packing over 0.1 eV lower for 3 of them, by up to 0.3 eV (16%). It moved their changes of work function, which depend strongly on the packing, by about 0.14 eV (12%) on average, and by up to 1.6 eV. Finer k-points moved 16 layers' energies by at most 0.02 eV (0.3% on average). The layer is a perfect crystal with at most three molecules in its cell, on a flat face. So small a cell can space the heads unevenly, which overstates a layer's crowding. A real layer has disordered chains, domains and pinholes, and may rebuild the face, as thiolates do on Cu, Ag and Au by binding adatoms. The search started from the stated form of the head, with acidic protons free to move, so another form may be lower. No barrier to forming the layer, or to its falling apart, was calculated. The energies leave out the entropy that a gas loses on binding, and any solvent, so they don't by themselves say which density forms. ", "face": {"name": "bare RuO₂(110)", "made": "The slab was cut from the bulk crystal, with 3 trilayers. The lowest is held at the bulk's places. It keeps the lattice constants of r²SCAN+rVV10, and was relaxed again in each layer's own cell.", "caveat": "This slab's lowest state is magnetic in r²SCAN+rVV10, and more weakly so in RPBE, which wasn't checked against a measurement. The values here are with no spin."}, "molecule": {"formula": "C₈H₁₈S", "smiles": "SCCCCCCCC", "R": "octyl"}, "equation": "R–SH → RS* + H*", "notation": "* marks what is on the face, and a negative energy is downhill from the clean face and the gas. The H* is on one of the face's anions. A tilt is from the face's normal, and the thickness runs from the clean face's highest atom to each molecule's highest, both other than H, and is averaged over the cell's molecules. The change of work function is that of the vacuum level over the face, against that under the slab.", "layers": [{"molecules_per_nm²": 5.1, "area_per_molecule_Å²": 19.6, "molecules_in_the_cell": 2, "k_points": "7×7", "energy_of_the_equation_per_molecule_eV": {"rev-vdW-DF2": -2.39, "r²SCAN+rVV10": -2.56, "optB88-vdW": -2.67, "BEEF-vdW": -1.89}, "energy_per_area_in_rev-vdW-DF2_eV_per_nm²": -12.2, "change_of_work_function_eV": {"rev-vdW-DF2": -2.16, "r²SCAN+rVV10": -2.15, "optB88-vdW": -2.13, "BEEF-vdW": -2.07}, "work_function_of_the_clean_slab_eV": {"rev-vdW-DF2": 5.7, "r²SCAN+rVV10": 5.61, "optB88-vdW": 5.75, "BEEF-vdW": 5.78}, "tilt_of_each_tail_degrees": [3, 3], "thickness_Å": 11.2, "gauche_bonds_within_the_cell's_tails": 0, "each_molecule's_bonds_to_the_face_Å": ["S–Ru 2.32", "S–Ru 2.32"], "packings_relaxed_with_the_potential": 447, "DFT's_other_packings_above_it_eV_per_molecule": [0.08], "doubts": ["Some of these results are doubtful; see the notes after them."], "notes_on_the_results": {"doubts": ["Another packing fell 0.05 eV a molecule lower in rev-vdW-DF2, as a new S–S bond formed, so this layer may not last.", "A run with spin in rev-vdW-DF2, on the relaxations' k-points, kept 1.1 μB a cell, which the values leave out."]}}, {"molecules_per_nm²": 3.4, "area_per_molecule_Å²": 29.4, "molecules_in_the_cell": 2, "k_points": "5×6", "energy_of_the_equation_per_molecule_eV": {"rev-vdW-DF2": -2.65, "r²SCAN+rVV10": -2.84, "optB88-vdW": -2.95, "BEEF-vdW": -2.05}, "energy_per_area_in_rev-vdW-DF2_eV_per_nm²": -9.0, "change_of_work_function_eV": {"rev-vdW-DF2": -0.85, "r²SCAN+rVV10": -0.75, "optB88-vdW": -0.83, "BEEF-vdW": -0.76}, "work_function_of_the_clean_slab_eV": {"rev-vdW-DF2": 5.68, "r²SCAN+rVV10": 5.61, "optB88-vdW": 5.76, "BEEF-vdW": 5.79}, "tilt_of_each_tail_degrees": [57, 49], "thickness_Å": 7.4, "gauche_bonds_within_the_cell's_tails": 0, "each_molecule's_bonds_to_the_face_Å": ["S–Ru 2.34", "S–Ru 2.30"], "packings_relaxed_with_the_potential": 467, "DFT's_other_packings_above_it_eV_per_molecule": [0.04, 0.04], "doubts": ["Some of these results are doubtful; see the notes after them."], "notes_on_the_results": {"doubts": ["A run with spin in rev-vdW-DF2, on the relaxations' k-points, kept 0.8 μB a cell, which the values leave out."]}}, {"molecules_per_nm²": 2.55, "area_per_molecule_Å²": 39.2, "molecules_in_the_cell": 1, "k_points": "7×7", "energy_of_the_equation_per_molecule_eV": {"rev-vdW-DF2": -2.91, "r²SCAN+rVV10": -3.12, "optB88-vdW": -3.21, "BEEF-vdW": -2.2}, "energy_per_area_in_rev-vdW-DF2_eV_per_nm²": -7.4, "change_of_work_function_eV": {"rev-vdW-DF2": -0.85, "r²SCAN+rVV10": -0.77, "optB88-vdW": -0.82, "BEEF-vdW": -0.75}, "work_function_of_the_clean_slab_eV": {"rev-vdW-DF2": 5.7, "r²SCAN+rVV10": 5.61, "optB88-vdW": 5.75, "BEEF-vdW": 5.78}, "tilt_of_each_tail_degrees": [64], "thickness_Å": 5.4, "gauche_bonds_within_the_cell's_tails": 0, "each_molecule's_bonds_to_the_face_Å": ["S–Ru 2.31"], "packings_relaxed_with_the_potential": 223, "DFT's_other_packings_above_it_eV_per_molecule": [0.03, 0.08], "doubts": ["Some of these results are doubtful; see the notes after them."], "notes_on_the_results": {"doubts": ["A run with spin in rev-vdW-DF2, on the relaxations' k-points, kept 1.2 μB a cell, which the values leave out."]}}], "between_the_densities": {"molecules_per_nm²_with_the_lowest_energy_per_molecule": {"rev-vdW-DF2": 2.55, "r²SCAN+rVV10": 2.55, "optB88-vdW": 2.55, "BEEF-vdW": 2.55}, "one_density_is_within_0.05_eV_of_the_lowest_in_every_method": true, "energy_of_each_added_molecule_eV": {"from 2.55 to 3.40 per nm²": {"rev-vdW-DF2": -1.9, "r²SCAN+rVV10": -2.0, "optB88-vdW": -2.2, "BEEF-vdW": -1.6}, "from 3.40 to 5.10 per nm²": {"rev-vdW-DF2": -1.9, "r²SCAN+rVV10": -2.0, "optB88-vdW": -2.1, "BEEF-vdW": -1.6}}, "note": "An added molecule's energy is a small difference between two layers, which magnifies their errors several times."}, "structure_of_one_layer": {"molecules_per_nm²": 5.1, "cell_Å": [[5.139, -3.485, 0.0], [3.544, 5.227, 0.0], [0.0, 0.0, 42.0]], "atoms_Å": ["O 2.57 -1.74 1.00 held", "Ru 4.34 0.87 2.23 held", "Ru 3.85 -2.61 2.23 held", "O 6.32 1.02 2.23 held", "O 4.94 -1.02 2.23 held", "O 2.57 -1.74 3.46 held", "O 4.34 0.87 4.16", "Ru 2.57 -1.74 5.38", "Ru 3.06 1.74 5.41", "O 4.54 -1.60 5.38", "O 4.14 3.34 5.39", "O 4.35 0.87 6.65", "O 5.14 -3.47 7.31", "Ru 4.33 0.86 8.68", "Ru 1.29 -0.87 8.50", "O 3.76 2.78 8.59", "O 2.36 0.71 8.60", "O 5.15 -3.48 9.84", "O 0.00 -0.00 1.00 held", "Ru 1.77 2.61 2.23 held", "Ru 1.28 -0.87 2.23 held", "O 3.75 2.76 2.23 held", "O 2.37 0.73 2.23 held", "O 0.00 -0.00 3.46 held", "O 6.91 -0.87 4.16", "Ru 5.14 -3.48 5.38", "Ru 5.63 0.00 5.41", "O 1.98 0.14 5.38", "O 6.71 1.60 5.38", "O 6.91 -0.87 6.65", "O 2.57 -1.75 7.31", "Ru 6.92 -0.86 8.67", "Ru 3.86 -2.61 8.51", "O 6.32 1.03 8.63", "O 4.94 -1.02 8.63", "O 2.57 -1.75 9.85", "S 4.22 1.15 10.97", "C 3.61 -0.15 12.11", "C 3.26 0.44 13.47", "C 3.30 -0.56 14.63", "C 3.01 0.14 15.96", "C 3.24 -0.73 17.20", "C 3.03 0.05 18.50", "C 3.31 -0.77 19.76", "C 3.07 0.02 21.05", "H 4.43 -0.89 12.18", "H 2.76 -0.64 11.63", "H 2.25 0.89 13.41", "H 3.95 1.27 13.71", "H 4.29 -1.04 14.67", "H 2.57 -1.38 14.46", "H 1.97 0.52 15.96", "H 3.66 1.03 16.03", "H 2.57 -1.60 17.18", "H 4.27 -1.13 17.18", "H 3.69 0.94 18.50", "H 1.99 0.44 18.53", "H 4.35 -1.13 19.73", "H 2.67 -1.67 19.75", "H 2.02 0.35 21.12", "H 3.30 -0.58 21.94", "H 3.71 0.92 21.08", "S 1.87 2.39 10.97", "C 2.41 3.77 12.06", "C 1.72 3.73 13.42", "C 2.63 4.13 14.59", "C 1.90 4.03 15.92", "C 2.79 4.22 17.15", "C 2.02 4.05 18.46", "C 2.90 4.19 19.71", "C 2.11 4.04 21.01", "H 2.22 4.70 11.51", "H 3.51 3.66 12.15", "H 1.33 2.72 13.63", "H 0.85 4.40 13.39", "H 3.02 5.16 14.44", "H 3.52 3.47 14.60", "H 1.41 3.04 15.99", "H 1.08 4.78 15.95", "H 3.62 3.48 17.11", "H 3.27 5.22 17.12", "H 1.20 4.80 18.51", "H 1.53 3.06 18.47", "H 3.40 5.17 19.69", "H 3.70 3.43 19.67", "H 1.61 3.06 21.06", "H 2.76 4.13 21.89", "H 1.32 4.81 21.09", "H 2.12 -2.42 10.41", "H 5.59 -2.83 10.43"]}, "run_times": ["rev-vdW-DF2 relaxation of a molecule in VASP, with the learned potential PET-MAD-S choosing the steps, 2 runs (27 atoms): 268 to 273 s each on 32 vCPUs (AMD EPYC).", "single points of a molecule in VASP, in rev-vdW-DF2, optB88-vdW, BEEF-vdW (27 atoms): 271 s on 32 vCPUs (AMD EPYC).", "single points of a molecule in VASP, in r²SCAN+rVV10 (27 atoms): 659 s on 32 vCPUs (AMD EPYC).", "search over packings with the learned potential PET-MAD-S and D3, 12 runs (54 to 108 atoms): 318 to 1,233 s each on 32 vCPUs (AMD EPYC, Intel Xeon).", "rev-vdW-DF2 relaxation in VASP, with the learned potential PET-MAD-S choosing the steps, 12 runs (54 to 108 atoms): 1,786 to 5,459 s each on 32 vCPUs (AMD EPYC, Intel Xeon).", "rev-vdW-DF2 relaxation in VASP, with the learned potential PET-MAD-S choosing the steps, 4 runs (36 atoms): 1,876 to 5,290 s each on 16 vCPUs (AMD EPYC).", "single points in VASP, in rev-vdW-DF2, optB88-vdW, BEEF-vdW, 7 runs (54 to 108 atoms): 2,301 to 8,462 s each on 32 vCPUs (AMD EPYC, Intel Xeon).", "single points in VASP, in r²SCAN+rVV10, 5 runs (36 to 108 atoms): 4,716 to 7,705 s each on 32 vCPUs (AMD EPYC, Intel Xeon).", "single points in VASP, in rev-vdW-DF2, with spin, 3 runs (63 to 108 atoms): 1,296 to 4,177 s each on 32 vCPUs (AMD EPYC).", "single points in VASP, in rev-vdW-DF2, optB88-vdW, BEEF-vdW, 2 runs (36 atoms): 4,511 to 7,640 s each on 16 vCPUs (AMD EPYC).", "search over packings with the learned potential PET-MAD-S and D3, 6 runs (45 to 63 atoms): 127 to 472 s each on 16 vCPUs (AMD EPYC, Intel Xeon)."]}